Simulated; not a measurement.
{"property": "how strain changes a point defect's energies", "host": "crystalline InGaZnO4 with Ga and Zn ordered", "formula": "InGaZnO4", "defect": "Si on a site of Ga paired with a vacancy of Zn", "symbol": "Si_Ga–v_Zn", "method": "Plane-wave PAW DFT, in a supercell of 168 sites with one k-point away from Γ, Gaussian smearing of 0.01 eV and no symmetry, at 0 K and without vibrations, dispersion or spin–orbit coupling. Each charge starts from its own lowest site, structure and spin, which a search of many sites, rebonded shapes and random moves had found in r²SCAN and HSE06, without strain and with an older build. HSE06 relaxed the atoms to 0.005 eV/Å without strain, and to 0.01 at each strain of the series. DD-r²SCAN and r²SCAN each moved the atoms again, without strain. Each method has its own lattice and elastic constants, and its cutoff's middle is 510 eV in HSE06, 570 eV in DD-r²SCAN and 570 eV in r²SCAN. DD-r²SCAN is a dielectric-dependent global hybrid on r²SCAN, whose 24.7% of exact exchange is the inverse of r²SCAN's optical permittivity. Each relaxed cell was searched for lower electronic states. A strained one starts from the unstrained structure and magnetic order, so another form may come lower under strain. Dipoles come from the stress less the perfect supercell's, averaged over the defect's own symmetry. Charged formation energies have Kumagai and Oba's correction, with r²SCAN's static permittivity and its slope in the strain. Their dipoles take the band edge's own slope, in place of the program's estimated offset.", "known_error": "Against measurements, and as a share of their mean size, HSE06 missed the volumes of 12 dopants in Si, Ge, GaAs and diamond by 20% on average, the pressure shifts of 16 levels in Si, Ge, GaAs and InP by 19%, and the traceless dipoles of 6 defects in Si and diamond by 26%, with every clear sign right. Most of those levels' shifts are largely the band's own. No other host was checked, and so no oxide or nitride.", "definitions": "Strain and stress are positive in tension. The conventional cell's a lies along x and its b in the plane of x and y, and tensors are listed as xx, yy, zz, yz, xz and xy. The elastic dipole is minus the formation energy's slope in the strain, with the atoms' chemical potentials fixed. The relaxation volume is that energy's slope in the pressure, where 1 Å³ is 6.24 meV/GPa. It's the crystal's change of volume at a fixed number of sites. An atom's listed neighbours are only its nearest, and may leave out bonds that are over about a tenth longer. So these volumes and the series leave out the new site that a vacancy's atom may take elsewhere, which its formation volume and enthalpy would include. A charged defect's values depend on where its electrons go, and have the Fermi level tied to the valence band's top unless they name the conduction band. Where a strain splits either edge, dipoles and slopes take its mean, while the series takes the highest valence state and the lowest conduction one. Under biaxial strain the crystal is a film on the named plane with a free face, and under uniaxial stress a bar along the named direction with free sides, both by linear elasticity. The values hold only for the printed form and its copies under the host's symmetry. Any form on an unlike site or along an unlike bond wasn't strained, though it can lie close in energy and have slopes of the other sign.", "notes": ["By the search it can also take the charge +2, at which it wasn't strained."], "host_crystal": {"space_group": "P2/m", "a_b_c_Å": {"HSE06": [5.751, 3.292, 8.862], "DD-r²SCAN": [5.718, 3.272, 8.774], "r²SCAN": [5.758, 3.296, 8.828]}, "β_in_HSE06_degrees": 103.1, "volume_per_atom_Å3": {"HSE06": 11.67, "DD-r²SCAN": 11.42, "r²SCAN": 11.65}, "bulk_modulus_GPa": {"HSE06": 171, "DD-r²SCAN": 189, "r²SCAN": 176}, "elastic_constants_in_HSE06_GPa": {"C11": 278, "C12": 146, "C13": 133, "C15": 8, "C22": 283, "C23": 132, "C25": -10, "C33": 206, "C35": 2, "C44": 73, "C46": -11, "C55": 71, "C66": 66}, "band_gap_eV": {"HSE06": 3.03, "DD-r²SCAN": 4.2, "r²SCAN": 1.79}, "gap_under_pressure_meV_per_GPa": {"HSE06": 23.1, "DD-r²SCAN": 23.0, "r²SCAN": 19.7}, "dipole_to_add_per_unit_charge_for_the_conduction_band_in_HSE06_eV": [6.1, 8.3, 1.0, 0.0, 0.0, 0.0]}, "states": [{"charge": -1, "net_spin_μB": 0, "structure_in_HSE06": {"point_group_within_0.1_Å": "1", "in_words": "One Si has 4 O at 1.62 to 1.68 Å, and lies 0.30 Å from a site of Ga, which in the perfect crystal has 5 neighbours at a mean 1.95 Å. A site of Zn, which in the perfect crystal has 5 neighbours at a mean 2.06 Å, is empty, with 3 O at 2.08 to 2.10 Å, 1 O at 2.33 Å and 1 O at 2.54 Å from its middle. The host's other largest moves are O by 0.40 Å and O by 0.31 Å.", "nearest_atoms_Å": ["Si -1.48 0.82 0.11", "O -0.82 -0.59 -0.35", "O -3.07 0.88 -0.28", "O -1.43 0.83 1.78", "O -0.68 2.23 -0.29", "O 1.40 -0.82 1.97", "O 2.57 0.90 -0.59", "O 2.54 -2.56 -0.60", "O 1.56 -0.81 -2.64"]}, "Bader_charges_and_volumes_in_HSE06": "Si +3.29 e and 2.9 Å³; the perfect host's Ga +1.99 e and 8.0 Å³; the perfect host's In +1.98 e and 11.6 Å³; the perfect host's O -1.33 e and 13.1 Å³; the perfect host's Zn +1.35 e and 9.8 Å³", "elastic_dipole_eV": {"HSE06": [-1.6, -4.9, -3.7, 0.0, -1.0, -1.1], "DD-r²SCAN": [-2.3, -5.7, -4.7, 0.0, -0.9, -1.1], "r²SCAN": [-3.0, -6.1, -5.3, 0.0, -0.6, -1.0]}, "relaxation_volume_Å3": {"HSE06": -3.2, "DD-r²SCAN": -3.7, "r²SCAN": -4.5}, "relaxation_volume_with_the_Fermi_level_at_the_conduction_band_Å3": {"HSE06": -6.9, "DD-r²SCAN": -7.3, "r²SCAN": -7.6}, "slopes_of_the_formation_energy": {"meV_per_%_of_biaxial_strain": {"(0 0 1)": {"HSE06": 18, "DD-r²SCAN": 22, "r²SCAN": 26}}, "meV_per_%_of_strain_under_uniaxial_stress": {"[1 0 0]": {"HSE06": -18, "DD-r²SCAN": -17, "r²SCAN": -13}}}}], "agreement_of_the_methods": "Each of the defect's volumes and slopes has 3 methods. Of the 4 that aren't close to zero, they agree on every sign, and their range is a median 26% of the largest size.", "series_in_HSE06": {"hydrostatic_pressure": {"volume_change_%": [-1.5, 0.0, 1.5], "pressure_GPa": [2.68, 0.0, -2.45], "band_gap_eV": [3.092, 3.032, 2.974], "charge_-1": {"change_in_formation_energy_meV": [-69, 0, 42], "mean_distance_from_Si_to_its_4_nearest_O_Å": [1.65, 1.652, 1.655], "mean_distance_from_an_empty_site_of_Zn_to_its_neighbours_Å": [2.196, 2.228, 2.261]}}, "biaxial_strain_on_(0 0 1)": {"strain_%": [-2.0, -1.0, 0.0, 1.0, 2.0], "stress_GPa": [-5.47, -2.64, 0.0, 2.47, 4.77], "volume_change_per_unit_strain": 0.71, "band_gap_eV": [3.303, 3.166, 3.032, 2.904, 2.783], "rise_of_the_valence_top_beyond_its_mean_slope_meV": [0, 0, 0, -1, -5], "charge_-1": {"change_in_formation_energy_meV": [-78, -27, 0, 4, -20], "mean_distance_from_Si_to_its_4_nearest_O_Å": [1.645, 1.649, 1.652, 1.655, 1.657], "mean_distance_from_an_empty_site_of_Zn_to_its_neighbours_Å": [2.212, 2.22, 2.228, 2.235, 2.243]}}, "uniaxial_stress_along_[1 0 0]": {"strain_%": [-1.0, 0.0, 1.0], "stress_GPa": [-1.73, 0.0, 1.7], "volume_change_per_unit_strain": 0.24, "band_gap_eV": [3.063, 3.032, 3.002], "charge_-1": {"change_in_formation_energy_meV": [16, 0, -21], "mean_distance_from_Si_to_its_4_nearest_O_Å": [1.652, 1.652, 1.652], "mean_distance_from_an_empty_site_of_Zn_to_its_neighbours_Å": [2.224, 2.228, 2.232]}}}, "run_times": ["HSE06 relaxation and search for lower states of the perfect supercell, in the DFT code (168 atoms): 39 s on one H100.", "HSE06 relaxation and search for lower states, in the DFT code (167 atoms): 30 s on one H200.", "HSE06 relaxations and searches for lower states under strain of the perfect supercell, in the DFT code, 3 runs (168 atoms): 62 to 110 s each on one H200.", "HSE06 relaxations and searches for lower states under strain, in the DFT code (167 atoms): 199 s on one H200.", "DD-r²SCAN relaxation and search for lower states of the perfect supercell, in the DFT code (168 atoms): 48 s on one H200.", "DD-r²SCAN relaxation and search for lower states, in the DFT code (167 atoms): 47 s on one H100.", "r²SCAN relaxation and search for lower states of the perfect supercell, in the DFT code (168 atoms): 88 s on 16 vCPUs (AMD EPYC).", "r²SCAN relaxation and search for lower states, in the DFT code (167 atoms): 127 s on 16 vCPUs (AMD EPYC)."]}